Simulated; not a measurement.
{"material": "Pm-3m ScPt₃(100) on I4/mmm BaO₂(001)", "family": "metals on semiconductors and insulators", "design": {"substrate": "BaO2", "film": "ScPt3", "fit": 1}, "method": "One abrupt interface between two stoichiometric slabs in vacuum, at 0 K, with the film strained to the substrate. Indices are on the axes of each space group's standard setting. Each crystal was relaxed beforehand in r²SCAN+rVV10 in VASP. The learned potential PET-MAD ranked its faces and endings, and with D3 chose the arrangement, and but for magnetic metals and some other magnets set the film's thinning and inner displacements and each slab's far face, which DFT holds as they are. r²SCAN+rVV10 in our DFT code (PAW, 480 eV, dipole correction) relaxed up to 6 Å on each side of the interface, and the same atoms of each slab alone, for up to three pairs of endings. The values are those of the pair with the highest work of separation less the cost of its two cuts, which is the potential's less what the bare slabs gain in DFT. Band edges are those of the unstrained bulk crystals in HSE06, plus any spin–orbit shift from r²SCAN in VASP, lined up by the atoms' potentials in each slab's middle, and followed to the interface along any field there.", "check_against_measurements": {"summary": "The barriers were compared with published measurements on 249 pairs, whatever face was measured and with a pair's two barriers related by its measured gap, and were 0.45 eV off for electrons and 0.53 for holes (root mean square), with the largest misses on wide gaps. Their differences between two substrates under one metal beat predicting none, though for electrons only narrowly without the gaps of over 5 eV, but those between two metals on one substrate didn't: they were 0.44 eV off against 0.38, though 70% of those measured at 0.2 eV or more had the right sign. The works were compared with those of 62 pairs, mostly from liquid drops on ceramics or glass and then raised by 28% (the median by which the solid metals' calculated surface energies exceed their liquids' measured surface tensions), and were 0.76 J/m² too high on average, most of all on nitrides, SiC and diamond, and their differences were worse than predicting none (1.04 against 0.54 J/m²). The dipole is unchecked. Where two metals' barriers were calculated to differ by 0.65 eV or more, the measured difference was typically a third of that, so a ranking of metals is the calculation's, and may not hold in real contacts. The 25 electron barriers that were calculated at 0.6 eV or less, with 1.5 eV or more for holes, were 0.5 eV too low on average. About a fifth of the library was added after this comparison: most of its magnets, ordered alloys and semimetals, every crystal of over 24 atoms, and those with Pr, Nd or a noble gas. Eleven electron barriers with those metals, seven of them Cr's, were then 0.77 eV off, or 0.43 without Cr on BN, which was 2.2 eV too low. Three more were stopped unfinished.", "properties": {"electron barrier": {"bar": "missed, with an error in a change of substrate of 0.63 eV, against a bar of 0.40 and 1.31 for predicting no change", "least_change_taken_as_resolved": "0.65 eV"}, "hole barrier": {"bar": "missed, with an error in a change of substrate of 0.80 eV, against a bar of 0.40 and 1.71 for predicting no change", "least_change_taken_as_resolved": "0.8 eV"}}, "failed": {"a barrier's change between two metals on one substrate": "an error of 0.44 eV, against a bar of 0.40 and 0.38 for predicting no change", "work of separation": "an error in a change of 1.04 J/m², against a bar of 0.45 and 0.54 for predicting no change"}}, "known_limit": "Against measurements of liquid metals on crystals with a gap, this method's works of separation did worse than predicting no change. They are those of ideal, clean faces, and can be many times the measured ones, above all on diamond, SiC and nitrides. Our DFT code often warns that a k-mesh, which is shifted off Γ, lacks the crystal's symmetry. For 107 bulk crystals with that warning, the HSE06 gaps were within 0.1 eV of VASP's. Its effect on the slabs is untested.", "warnings": ["Nothing tests how far the two crystals would react in time, or whether this interface could be grown. Other faces, endings or oxygen contents can give very different values."], "caution": "Some of these results are doubtful; see the notes after them.", "substrate": {"formula": "BaO2", "space_group": "I4/mmm", "lattice_lengths_A": [3.79, 3.79, 6.813], "face": "(001)", "cells_in_the_ending": 1, "outer_planes_before_relaxing": "O, Ba at 0.7 Å, O at 1.5 Å", "on_the_relaxed_bare_face": "each element's outermost atom lies at a depth of 0.0 Å for O and 0.8 Å for Ba", "hse06_gap_eV": 3.86, "r2scan_rvv10_gap_without_spin_orbit_coupling_eV": 2.68, "spin_orbit_coupling_included": true, "bare_ionisation_energy_eV": 5.54, "bare_electron_affinity_eV": 1.68}, "film": {"formula": "ScPt3", "space_group": "Pm-3m", "lattice_lengths_A": [3.973, 3.973, 3.973], "face": "(100)", "cells_in_the_ending": 1, "outer_planes_before_relaxing": "ScPt, Pt₂ at 2.0 Å", "on_the_relaxed_bare_face": "each element's outermost atom lies at a depth of 0.0 Å for Sc and 0.2 Å for Pt", "note": "The lattice lengths are the unstrained crystal's, and the bare levels the strained film's.", "bare_work_function_eV": 4.69}, "fit": "1 cell of ScPt₃(100) on 1 of BaO₂(001), with [001] along [100], in 14.4 Å² and 30 atoms; the film is strained by −4.6% and −4.6% in the plane and +4.8% along its normal", "values": {"electron_barrier_eV": -0.11, "hole_barrier_eV": 3.96, "work_of_separation_J_per_m2": 4.01, "shortest_distance_across_A": 2.02, "interface_dipole_eV": 3.11}, "standard_errors": {"electron_barrier_eV": 0.2, "hole_barrier_eV": 0.2, "interface_dipole_eV": 0.2}, "definitions": {"electron_barrier_eV": "The substrate's conduction edge less the Fermi level.", "hole_barrier_eV": "The Fermi level less the substrate's valence edge.", "work_of_separation_J_per_m2": "The energy to part the interface into two relaxed slabs, with the film still strained.", "shortest_distance_across_A": "The shortest distance between an atom of the substrate and one of the film.", "interface_dipole_eV": "How far joining raises the film's levels against the substrate's, from where a common vacuum level puts them.", "standard_errors": "Rough allowances for tied endings, a field in a slab, charge in r²SCAN's bands or a semimetal's gap on the k-mesh. They aren't statistical, and leave out the method's own error."}, "search": ["the learned potential PET-MAD, with D3's dispersion, relaxed 32 placings of 2 pairs of endings, and has a work of separation of 4.43 J/m² for this one", "BaO₂ ends, before relaxing and in one cell of its face, in O, Ba at 0.7 Å, O at 1.5 Å", "ScPt₃ ends, before relaxing and in one cell of its face, in ScPt, Pt₂ at 2.0 Å"], "other_endings": [], "bonding": "shortest distance across 2.02 Å (Sc–O, the film's atom first); contacts within 1.17 times their covalent radii and 0.7 Å of both atoms' shortest: Sc–O 20.9 per nm² at 2.02–2.14 Å, Pt–O 7.0 per nm² at 2.07 Å", "structure": {"cell_A": [[3.79, 0.0, 0.0], [0.0, 3.79, 0.0], [0.0, 0.0, 44.8]], "symbols": "O Ba O O Ba O O Ba O O Ba O O Ba O O Ba O Pt Pt Sc Pt Pt Pt Sc Pt Pt Pt Sc Pt", "substrate_atoms": 18, "positions_from_the_learned_potential_A": [[3.79, 3.78, 6.56], [1.89, 1.88, 7.32], [3.78, 3.78, 8.05], [1.89, 1.9, 9.96], [3.79, 3.78, 10.7], [1.9, 1.9, 11.43], [3.79, 3.79, 13.35], [1.9, 1.9, 14.1], [0.0, 0.0, 14.84], [1.9, 1.9, 16.76], [0.0, 0.0, 17.5], [1.9, 1.9, 18.25], [3.79, 3.79, 20.16], [1.9, 1.89, 20.74], [0.01, 3.78, 21.67], [1.96, 1.83, 24.89], [3.71, 3.72, 24.31], [0.91, 3.72, 26.58], [3.36, 1.87, 38.24], [1.47, 3.76, 38.24], [1.47, 1.87, 36.27], [3.36, 3.77, 36.21], [3.37, 1.87, 34.15], [1.47, 3.76, 34.15], [1.49, 1.87, 32.06], [3.38, 3.76, 32.11], [3.39, 1.87, 30.07], [1.51, 3.77, 30.0], [1.59, 1.82, 26.92], [3.34, 3.78, 28.13]], "relaxed_positions_A": [[3.79, 3.78, 6.56], [1.89, 1.88, 7.32], [3.78, 3.78, 8.05], [1.89, 1.9, 9.96], [3.79, 3.78, 10.7], [1.9, 1.9, 11.43], [3.79, 3.79, 13.35], [1.9, 1.9, 14.1], [0.0, 0.0, 14.84], [1.9, 1.9, 16.76], [0.0, 0.0, 17.5], [1.9, 1.9, 18.25], [3.79, 3.79, 20.16], [1.88, 1.89, 20.84], [-0.02, 3.79, 21.65], [1.85, 1.85, 24.74], [3.61, 3.75, 24.34], [1.02, 3.75, 26.48], [3.41, 1.87, 38.11], [1.51, 3.77, 38.11], [1.51, 1.87, 36.13], [3.41, 3.77, 36.07], [3.41, 1.87, 34.02], [1.52, 3.77, 34.02], [1.54, 1.87, 31.94], [3.44, 3.77, 31.96], [3.42, 1.88, 29.94], [1.55, 3.77, 29.88], [1.61, 1.85, 26.87], [3.4, 3.77, 28.0]], "largest_force_eV_per_A": 0.02}, "notes_on_the_results": {"warnings": ["The Fermi level has reached r²SCAN's own conduction band, whose carriers hold it back, so the barriers are less sure. The edges are read just behind the relaxed atoms.", "A negative barrier's size isn't reliable, since the edges were corrected after the charge had settled, and the k-mesh misses the band's extremum. It means that there is little or no barrier, and that the other is about the gap.", "The joined cell has rearranged, moving an atom of O in BaO₂ by 2.6 Å, and another search could end elsewhere.", "The crystals have begun to react or mix, and the values include that. These atoms have lost at least half of their shortest bonds to their own crystal, and are bonded to the other: 2 O of BaO₂ (from O to Sc) and 1 Sc of ScPt₃ (from Pt to O)."]}, "run_times": ["structure search with the learned potential PET-MAD and D3 (30 atoms): 127 s on 16 vCPUs (AMD EPYC).", "r²SCAN+rVV10 potentials and edges of a bulk crystal in our DFT code (3 atoms): 4 s on 16 vCPUs (Intel Xeon).", "HSE06 band edges of a bulk crystal in our DFT code (3 atoms): 8 s on 16 vCPUs (AMD EPYC).", "r²SCAN+rVV10 relaxation of a slab in our DFT code, 3 runs (12 to 30 atoms): 19 to 102 s each on 16 vCPUs (AMD EPYC, Intel Xeon).", "r²SCAN+rVV10 single point of a slab in our DFT code, 3 runs (12 to 30 atoms): 17 to 76 s each on 16 vCPUs (Intel Xeon)."]}